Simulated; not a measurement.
{"material": "P6₃/mmc Be(0001) on F-43m HfPdSn(110)", "family": "metals on semiconductors and insulators", "design": {"substrate": "HfPdSn", "film": "Be", "fit": 1}, "method": "One abrupt interface between two stoichiometric slabs in vacuum, at 0 K, with the film strained to the substrate. Indices are on the axes of each space group's standard setting. Each crystal was relaxed beforehand in r²SCAN+rVV10 in VASP. The learned potential PET-MAD ranked its faces and endings, and with D3 chose the arrangement, and but for magnetic metals and some other magnets set the film's thinning and inner displacements and each slab's far face, which DFT holds as they are. r²SCAN+rVV10 in our DFT code (PAW, 480 eV, dipole correction) relaxed up to 6 Å on each side of the interface, and the same atoms of each slab alone, for up to three pairs of endings. The values are those of the pair with the highest work of separation less the cost of its two cuts, which is the potential's less what the bare slabs gain in DFT. Band edges are those of the unstrained bulk crystals in HSE06, plus any spin–orbit shift from r²SCAN in VASP, lined up by the atoms' potentials in each slab's middle, and followed to the interface along any field there.", "check_against_measurements": {"summary": "The barriers were compared with published measurements on 249 pairs, whatever face was measured and with a pair's two barriers related by its measured gap, and were 0.45 eV off for electrons and 0.53 for holes (root mean square), with the largest misses on wide gaps. Their differences between two substrates under one metal beat predicting none, though for electrons only narrowly without the gaps of over 5 eV, but those between two metals on one substrate didn't: they were 0.44 eV off against 0.38, though 70% of those measured at 0.2 eV or more had the right sign. The works were compared with those of 62 pairs, mostly from liquid drops on ceramics or glass and then raised by 28% (the median by which the solid metals' calculated surface energies exceed their liquids' measured surface tensions), and were 0.76 J/m² too high on average, most of all on nitrides, SiC and diamond, and their differences were worse than predicting none (1.04 against 0.54 J/m²). The dipole is unchecked. Where two metals' barriers were calculated to differ by 0.65 eV or more, the measured difference was typically a third of that, so a ranking of metals is the calculation's, and may not hold in real contacts. The 25 electron barriers that were calculated at 0.6 eV or less, with 1.5 eV or more for holes, were 0.5 eV too low on average. About a fifth of the library was added after this comparison: most of its magnets, ordered alloys and semimetals, every crystal of over 24 atoms, and those with Pr, Nd or a noble gas. Eleven electron barriers with those metals, seven of them Cr's, were then 0.77 eV off, or 0.43 without Cr on BN, which was 2.2 eV too low. Three more were stopped unfinished.", "properties": {"electron barrier": {"bar": "missed, with an error in a change of substrate of 0.63 eV, against a bar of 0.40 and 1.31 for predicting no change", "least_change_taken_as_resolved": "0.65 eV"}, "hole barrier": {"bar": "missed, with an error in a change of substrate of 0.80 eV, against a bar of 0.40 and 1.71 for predicting no change", "least_change_taken_as_resolved": "0.8 eV"}}, "failed": {"a barrier's change between two metals on one substrate": "an error of 0.44 eV, against a bar of 0.40 and 0.38 for predicting no change", "work of separation": "an error in a change of 1.04 J/m², against a bar of 0.45 and 0.54 for predicting no change"}}, "known_limit": "Against measurements of liquid metals on crystals with a gap, this method's works of separation did worse than predicting no change. They are those of ideal, clean faces, and can be many times the measured ones, above all on diamond, SiC and nitrides. Our DFT code often warns that a k-mesh, which is shifted off Γ, lacks the crystal's symmetry. For 107 bulk crystals with that warning, the HSE06 gaps were within 0.1 eV of VASP's. Its effect on the slabs is untested.", "warnings": ["Nothing tests how far the two crystals would react in time, or whether this interface could be grown. Other faces, endings or oxygen contents can give very different values."], "caution": "Some of these results are doubtful; see the notes after them.", "substrate": {"formula": "HfPdSn", "space_group": "F-43m", "lattice_lengths_A": [6.301, 6.301, 6.301], "face": "(110)", "cells_in_the_ending": 1, "outer_planes_before_relaxing": "HfPdSn, HfPdSn at 2.2 Å", "on_the_relaxed_bare_face": "each element's outermost atom lies at a depth of 0.0 Å for Sn, 0.3 Å for Pd and 0.3 Å for Hf", "hse06_gap_eV": 0.58, "r2scan_rvv10_gap_without_spin_orbit_coupling_eV": 0.48, "spin_orbit_coupling_included": true, "bare_ionisation_energy_eV": 4.68, "bare_electron_affinity_eV": 4.1}, "film": {"formula": "Be", "space_group": "P6_3/mmc", "lattice_lengths_A": [2.261, 2.261, 3.574], "face": "(0001)", "cells_in_the_ending": 1, "outer_planes_before_relaxing": "Be, Be at 1.8 Å", "note": "The lattice lengths are the unstrained crystal's, and the bare levels the strained film's.", "bare_work_function_eV": 5.39}, "fit": "20 cells of Be(0001) on 3 of HfPdSn(110), with [10-10] along [1-1-2], in 84.2 Å² and 210 atoms; the film is strained by −1.5% and −3.5% in the plane and −0.1% along its normal", "values": {"electron_barrier_eV": 0.05, "hole_barrier_eV": 0.53, "work_of_separation_J_per_m2": 2.91, "shortest_distance_across_A": 2.34, "interface_dipole_eV": 1.25}, "standard_errors": {}, "definitions": {"electron_barrier_eV": "The substrate's conduction edge less the Fermi level.", "hole_barrier_eV": "The Fermi level less the substrate's valence edge.", "work_of_separation_J_per_m2": "The energy to part the interface into two relaxed slabs, with the film still strained.", "shortest_distance_across_A": "The shortest distance between an atom of the substrate and one of the film.", "interface_dipole_eV": "How far joining raises the film's levels against the substrate's, from where a common vacuum level puts them."}, "search": ["the learned potential PET-MAD, with D3's dispersion, relaxed 32 placings, and has a work of separation of 2.87 J/m² for this one", "HfPdSn ends, before relaxing and in one cell of its face, in HfPdSn, HfPdSn at 2.2 Å", "Be ends, before relaxing and in one cell of its face, in Be, Be at 1.8 Å"], "other_endings": [], "bonding": "shortest distance across 2.34 Å (Be–Pd, the film's atom first); contacts within 1.17 times their covalent radii and 0.7 Å of both atoms' shortest: Be–Pd 10.7 per nm² at 2.34–2.70 Å, Be–Hf 16.6 per nm² at 2.40–3.08 Å, Be–Sn 8.3 per nm² at 2.50–2.70 Å", "structure": {"cell_A": [[4.456, 6.301, 0.0], [-8.911, 6.301, 0.0], [0.0, 0.0, 44.8]], "symbols": "Hf Pd Sn Hf Pd Sn Hf Pd Sn Hf Pd Sn Hf Pd Sn Hf Pd Sn Hf Pd Sn Hf Pd Sn Hf Pd Sn Hf Pd Sn Hf Pd Sn Hf Pd Sn Hf Pd Sn Hf Pd Sn Hf Pd Sn Hf Pd Sn Hf Pd Sn Hf Pd Sn Hf Pd Sn Hf Pd Sn Hf Pd Sn Hf Pd Sn Hf Pd Sn Hf Pd Sn Hf Pd Sn Hf Pd Sn Hf Pd Sn Hf Pd Sn Hf Pd Sn Hf Pd Sn Be Be Be Be Be Be Be Be Be Be Be Be Be Be Be Be Be Be Be Be Be Be Be Be Be Be Be Be Be Be Be Be Be Be Be Be Be Be Be Be Be Be Be Be Be Be Be Be Be Be Be Be Be Be Be Be Be Be Be Be Be Be Be Be Be Be Be Be Be Be Be Be Be Be Be Be Be Be Be Be Be Be Be Be Be Be Be Be Be Be Be Be Be Be Be Be Be Be Be Be Be Be Be Be Be Be Be Be Be Be Be Be Be Be Be Be Be Be Be Be", "substrate_atoms": 90, "positions_from_the_learned_potential_A": [[-2.22, 9.42, 7.0], [0.0, 7.85, 6.97], [-2.23, 6.2, 6.69], [-4.45, 6.3, 9.07], [-6.68, 4.73, 9.14], [-4.46, 9.46, 9.12], [-2.23, 9.45, 11.35], [-4.46, 7.88, 11.35], [-2.23, 6.3, 11.35], [-0.0, 6.3, 13.57], [-2.23, 11.03, 13.57], [-4.46, 9.45, 13.57], [-2.23, 9.45, 15.8], [-4.46, 7.88, 15.8], [-2.23, 6.3, 15.8], [-4.46, 6.3, 18.03], [-2.23, 11.03, 18.03], [-0.0, 9.45, 18.03], [-2.23, 9.45, 20.26], [-0.0, 7.88, 20.26], [-2.23, 6.3, 20.26], [-4.46, 6.3, 22.48], [-6.69, 4.73, 22.49], [-4.46, 9.46, 22.48], [-2.24, 9.44, 24.68], [-4.46, 7.86, 24.67], [-2.26, 6.25, 24.74], [-4.41, 6.3, 27.01], [-2.26, 10.97, 26.94], [-4.49, 9.47, 26.83], [-6.68, 9.42, 7.0], [-4.45, 7.85, 6.97], [-6.68, 6.2, 6.69], [-8.91, 6.3, 9.07], [2.23, 4.73, 9.14], [-0.0, 3.16, 9.12], [2.23, 3.15, 11.35], [-0.0, 1.58, 11.35], [-6.68, 6.3, 11.35], [-4.46, 6.3, 13.57], [2.23, 4.73, 13.57], [-0.0, 3.15, 13.57], [2.23, 3.15, 15.8], [-0.0, 1.58, 15.8], [-6.68, 6.3, 15.8], [0.0, 0.0, 18.03], [2.23, 4.73, 18.03], [-4.46, 9.45, 18.03], [-6.68, 9.45, 20.26], [-4.46, 7.88, 20.26], [-6.68, 6.3, 20.26], [-8.9, 6.3, 22.48], [2.23, 4.74, 22.49], [0.01, 3.17, 22.46], [2.25, 3.19, 24.7], [0.02, 1.58, 24.64], [-6.66, 6.29, 24.74], [-8.8, 6.41, 26.94], [2.32, 4.86, 27.02], [0.09, 3.21, 26.8], [-2.22, 3.12, 7.0], [0.0, 1.55, 6.97], [2.23, 6.2, 6.69], [0.0, 6.3, 9.07], [-2.23, 4.73, 9.14], [-4.46, 3.16, 9.12], [-2.23, 3.15, 11.35], [-0.0, 7.88, 11.35], [2.23, 6.3, 11.35], [-4.46, 12.6, 13.57], [-2.23, 4.73, 13.57], [-0.0, 9.45, 13.57], [-2.23, 3.15, 15.8], [-0.0, 7.88, 15.8], [2.23, 6.3, 15.8], [-0.0, 6.3, 18.03], [-2.23, 4.73, 18.03], [-0.0, 3.15, 18.03], [-2.23, 3.15, 20.26], [-0.0, 1.58, 20.26], [2.23, 6.3, 20.26], [-0.0, 6.28, 22.47], [-2.24, 4.72, 22.48], [-0.01, 9.45, 22.47], [-2.25, 3.1, 24.65], [-0.03, 7.82, 24.65], [2.24, 6.3, 24.75], [-0.14, 6.28, 26.98], [-2.27, 4.54, 26.89], [-0.08, 9.37, 26.85], [1.01, 8.25, 38.11], [-2.72, 2.98, 36.27], [1.01, 8.25, 34.49], [-2.71, 2.98, 32.69], [1.01, 8.25, 30.9], [-2.73, 3.0, 29.0], [-1.0, 7.3, 38.11], [-0.27, 8.34, 36.27], [-1.0, 7.3, 34.49], [-0.26, 8.34, 32.71], [-1.0, 7.33, 30.98], [-0.25, 8.25, 29.06], [-1.22, 5.1, 38.11], [-0.49, 6.13, 36.27], [-1.22, 5.1, 34.49], [-0.49, 6.13, 32.74], [-1.23, 5.09, 30.98], [-0.47, 6.15, 29.38], [-3.22, 4.15, 38.11], [-2.5, 5.19, 36.27], [-3.23, 4.15, 34.49], [-2.5, 5.18, 32.72], [-3.22, 4.16, 30.91], [-2.52, 5.27, 29.12], [-0.77, 9.51, 38.11], [-4.5, 4.24, 36.27], [-0.78, 9.51, 34.49], [-4.5, 4.23, 32.71], [-0.77, 9.51, 30.88], [-4.5, 4.32, 29.13], [-2.78, 8.56, 38.11], [-2.05, 9.6, 36.27], [-2.78, 8.56, 34.49], [-2.04, 9.6, 32.69], [-2.78, 8.57, 30.87], [-2.04, 9.58, 29.0], [-3.0, 6.36, 38.11], [-2.27, 7.39, 36.27], [-3.0, 6.36, 34.49], [-2.27, 7.4, 32.72], [-2.98, 6.37, 30.99], [-2.26, 7.36, 29.05], [-5.01, 5.41, 38.11], [-4.28, 6.45, 36.27], [-5.01, 5.41, 34.49], [-4.28, 6.45, 32.75], [-5.01, 5.4, 31.0], [-4.27, 6.46, 29.41], [-2.56, 10.77, 38.11], [-6.28, 5.5, 36.27], [-2.56, 10.77, 34.49], [-6.29, 5.49, 32.72], [-2.55, 10.77, 30.89], [-6.24, 5.57, 29.08], [-4.56, 9.82, 38.11], [-3.83, 10.86, 36.27], [-4.56, 9.82, 34.49], [-3.83, 10.85, 32.7], [-4.56, 9.83, 30.86], [-3.79, 10.9, 29.03], [-4.78, 7.62, 38.11], [-4.05, 8.65, 36.27], [-4.79, 7.62, 34.49], [-4.05, 8.66, 32.71], [-4.79, 7.64, 30.99], [-4.05, 8.55, 29.08], [-6.79, 6.67, 38.11], [-6.06, 7.71, 36.27], [-6.79, 6.67, 34.49], [-6.06, 7.71, 32.72], [-6.78, 6.67, 30.96], [-6.03, 7.68, 29.1], [-4.34, 12.03, 38.11], [-8.06, 6.76, 36.27], [-4.34, 12.03, 34.49], [-8.07, 6.76, 32.73], [-4.34, 12.01, 30.98], [-8.06, 6.76, 29.32], [2.57, 4.78, 38.11], [3.3, 5.82, 36.27], [2.56, 4.78, 34.49], [3.29, 5.81, 32.71], [2.56, 4.78, 30.91], [3.32, 5.83, 29.13], [-6.57, 8.88, 38.11], [-5.84, 9.91, 36.27], [-6.57, 8.88, 34.49], [-5.83, 9.91, 32.69], [-6.57, 8.87, 30.87], [-5.87, 9.91, 29.03], [0.34, 1.63, 38.11], [1.07, 2.67, 36.27], [0.34, 1.63, 34.49], [1.08, 2.66, 32.7], [0.32, 1.63, 30.96], [1.06, 2.61, 29.09], [2.79, 6.99, 38.11], [-0.94, 1.72, 36.27], [2.79, 6.99, 34.49], [-0.94, 1.72, 32.71], [2.79, 6.98, 30.92], [-0.9, 1.71, 29.07], [0.79, 6.04, 38.11], [1.51, 7.08, 36.27], [0.78, 6.04, 34.49], [1.51, 7.08, 32.72], [0.8, 6.05, 30.99], [1.54, 7.06, 29.09], [0.56, 3.84, 38.11], [1.29, 4.87, 36.27], [0.56, 3.84, 34.49], [1.29, 4.86, 32.71], [0.55, 3.84, 30.89], [1.23, 4.9, 29.08], [-1.44, 2.89, 38.11], [-0.71, 3.93, 36.27], [-1.44, 2.89, 34.49], [-0.71, 3.91, 32.7], [-1.45, 2.88, 30.87], [-0.78, 4.0, 29.05]], "relaxed_positions_A": [[-2.22, 9.42, 7.0], [0.0, 7.85, 6.97], [-2.23, 6.2, 6.69], [-4.45, 6.3, 9.07], [-6.68, 4.73, 9.14], [-4.46, 9.46, 9.12], [-2.23, 9.45, 11.35], [-4.46, 7.88, 11.35], [-2.23, 6.3, 11.35], [0.0, 6.3, 13.57], [-2.23, 11.03, 13.57], [-4.46, 9.45, 13.57], [-2.23, 9.45, 15.8], [-4.46, 7.88, 15.8], [-2.23, 6.3, 15.8], [-4.46, 6.3, 18.03], [-2.23, 11.03, 18.03], [0.0, 9.45, 18.03], [-2.23, 9.45, 20.26], [0.0, 7.88, 20.26], [-2.23, 6.3, 20.26], [-4.46, 6.3, 22.49], [-6.68, 4.73, 22.49], [-4.46, 9.45, 22.48], [-2.23, 9.44, 24.69], [-4.45, 7.87, 24.69], [-2.26, 6.26, 24.73], [-4.4, 6.31, 27.03], [-2.23, 11.01, 26.95], [-4.46, 9.51, 26.84], [-6.68, 9.42, 7.0], [-4.45, 7.85, 6.97], [-6.68, 6.2, 6.69], [-8.91, 6.3, 9.07], [2.23, 4.73, 9.14], [0.0, 3.16, 9.12], [2.23, 3.15, 11.35], [0.0, 1.58, 11.35], [-6.68, 6.3, 11.35], [-4.46, 6.3, 13.57], [2.23, 4.73, 13.57], [0.0, 3.15, 13.57], [2.23, 3.15, 15.8], [0.0, 1.58, 15.8], [-6.68, 6.3, 15.8], [0.0, 0.0, 18.03], [2.23, 4.73, 18.03], [-4.46, 9.45, 18.03], [-6.68, 9.45, 20.26], [-4.46, 7.88, 20.26], [-6.68, 6.3, 20.26], [-8.91, 6.3, 22.49], [2.23, 4.73, 22.49], [0.01, 3.16, 22.47], [2.25, 3.19, 24.72], [0.02, 1.57, 24.65], [-6.65, 6.29, 24.74], [-8.83, 6.39, 26.94], [2.29, 4.86, 27.04], [0.04, 3.2, 26.81], [-2.22, 3.12, 7.0], [0.0, 1.55, 6.97], [2.23, 6.2, 6.69], [0.0, 6.3, 9.07], [-2.23, 4.73, 9.14], [-4.46, 3.16, 9.12], [-2.23, 3.15, 11.35], [0.0, 7.88, 11.35], [2.23, 6.3, 11.35], [-4.46, 12.6, 13.57], [-2.23, 4.73, 13.57], [0.0, 9.45, 13.57], [-2.23, 3.15, 15.8], [0.0, 7.88, 15.8], [2.23, 6.3, 15.8], [0.0, 6.3, 18.03], [-2.23, 4.73, 18.03], [0.0, 3.15, 18.03], [-2.23, 3.15, 20.26], [0.0, 1.58, 20.26], [2.23, 6.3, 20.26], [-0.0, 6.29, 22.48], [-2.23, 4.72, 22.48], [-0.01, 9.45, 22.47], [-2.24, 3.1, 24.65], [-0.02, 7.83, 24.67], [2.23, 6.29, 24.75], [-0.14, 6.27, 27.0], [-2.27, 4.59, 26.88], [-0.05, 9.39, 26.86], [1.01, 8.25, 38.17], [-2.72, 2.98, 36.33], [1.0, 8.25, 34.55], [-2.71, 2.99, 32.71], [1.01, 8.24, 30.91], [-2.73, 3.01, 28.99], [-1.0, 7.3, 38.17], [-0.27, 8.34, 36.33], [-1.0, 7.3, 34.55], [-0.26, 8.34, 32.75], [-1.0, 7.32, 31.01], [-0.25, 8.25, 29.09], [-1.22, 5.09, 38.17], [-0.49, 6.13, 36.33], [-1.22, 5.09, 34.55], [-0.49, 6.14, 32.79], [-1.23, 5.09, 31.0], [-0.48, 6.16, 29.39], [-3.23, 4.15, 38.17], [-2.5, 5.18, 36.33], [-3.23, 4.15, 34.55], [-2.49, 5.19, 32.76], [-3.23, 4.15, 30.92], [-2.53, 5.27, 29.14], [-0.78, 9.51, 38.17], [-4.5, 4.24, 36.33], [-0.78, 9.51, 34.55], [-4.49, 4.24, 32.75], [-0.77, 9.51, 30.9], [-4.51, 4.32, 29.15], [-2.78, 8.56, 38.17], [-2.05, 9.6, 36.33], [-2.78, 8.56, 34.55], [-2.04, 9.6, 32.71], [-2.79, 8.56, 30.89], [-2.03, 9.58, 29.0], [-3.0, 6.36, 38.17], [-2.27, 7.39, 36.33], [-3.01, 6.36, 34.55], [-2.27, 7.4, 32.76], [-2.98, 6.37, 31.0], [-2.27, 7.36, 29.06], [-5.01, 5.41, 38.17], [-4.28, 6.44, 36.33], [-5.01, 5.41, 34.55], [-4.27, 6.45, 32.79], [-5.02, 5.4, 31.03], [-4.28, 6.47, 29.42], [-2.56, 10.77, 38.17], [-6.28, 5.5, 36.33], [-2.56, 10.77, 34.55], [-6.28, 5.5, 32.75], [-2.55, 10.78, 30.92], [-6.24, 5.58, 29.11], [-4.56, 9.82, 38.17], [-3.83, 10.86, 36.33], [-4.57, 9.82, 34.55], [-3.83, 10.86, 32.74], [-4.56, 9.84, 30.89], [-3.78, 10.9, 29.05], [-4.79, 7.62, 38.17], [-4.06, 8.65, 36.33], [-4.79, 7.62, 34.55], [-4.05, 8.66, 32.74], [-4.8, 7.64, 31.02], [-4.05, 8.56, 29.11], [-6.79, 6.67, 38.17], [-6.06, 7.71, 36.33], [-6.79, 6.67, 34.55], [-6.06, 7.71, 32.76], [-6.78, 6.66, 30.97], [-6.04, 7.69, 29.12], [-4.34, 12.03, 38.17], [-8.07, 6.76, 36.33], [-4.34, 12.03, 34.55], [-8.06, 6.76, 32.77], [-4.35, 12.02, 31.01], [-8.06, 6.76, 29.32], [2.57, 4.78, 38.17], [3.29, 5.81, 36.33], [2.56, 4.78, 34.55], [3.29, 5.82, 32.76], [2.56, 4.79, 30.95], [3.33, 5.82, 29.16], [-6.57, 8.88, 38.17], [-5.84, 9.91, 36.33], [-6.57, 8.88, 34.55], [-5.83, 9.91, 32.72], [-6.58, 8.88, 30.89], [-5.85, 9.9, 29.03], [0.34, 1.63, 38.17], [1.07, 2.66, 36.33], [0.34, 1.63, 34.55], [1.07, 2.67, 32.73], [0.33, 1.63, 30.98], [1.07, 2.62, 29.1], [2.79, 6.99, 38.17], [-0.94, 1.72, 36.33], [2.79, 6.99, 34.55], [-0.93, 1.72, 32.74], [2.8, 6.98, 30.94], [-0.9, 1.72, 29.06], [0.78, 6.04, 38.17], [1.51, 7.08, 36.33], [0.78, 6.04, 34.55], [1.52, 7.08, 32.75], [0.8, 6.05, 31.02], [1.55, 7.05, 29.07], [0.56, 3.83, 38.17], [1.29, 4.87, 36.33], [0.56, 3.83, 34.55], [1.3, 4.87, 32.75], [0.55, 3.85, 30.91], [1.23, 4.9, 29.12], [-1.44, 2.89, 38.17], [-0.72, 3.92, 36.33], [-1.45, 2.89, 34.55], [-0.71, 3.93, 32.73], [-1.44, 2.89, 30.87], [-0.78, 4.01, 29.07]], "largest_force_eV_per_A": 0.016}, "notes_on_the_results": {"warnings": ["The slab of HfPdSn carries a field, by which its levels are put 0.13 eV lower at the interface than in its middle. The values are less sure for that.", "Alone, the slab of HfPdSn has states deep in its gap, as a face that isn't fully reconstructed does. Its bare levels, the dipole and the work may therefore be far from a real surface's, and so may the line-up where the crystals hardly bond."]}, "run_times": ["structure search with the learned potential PET-MAD and D3 (210 atoms): 456 s on 16 vCPUs (AMD EPYC).", "r²SCAN+rVV10 potentials and edges of a bulk crystal in our DFT code (3 atoms): 12 s on 16 vCPUs (Intel Xeon).", "HSE06 band edges of a bulk crystal in our DFT code (3 atoms): 8 s on 16 vCPUs (AMD EPYC).", "r²SCAN+rVV10 relaxation of a slab in our DFT code, 3 runs (90 to 210 atoms): 39 to 566 s each on 16 vCPUs (AMD EPYC).", "r²SCAN+rVV10 single point of a slab in our DFT code, 3 runs (90 to 210 atoms): 73 to 730 s each on 16 vCPUs (AMD EPYC, Intel Xeon)."]}